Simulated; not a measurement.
{"series": "Thermal ALD from Ru(acac)3 and AlCl3 and then H2", "what_changes": "the film or its face", "about": "These values are gathered from the members' own records, and the series may have further members that aren't given here. A pair of members is compared in the methods that have both. The methods disagree on it if two put it in opposite orders, each by more than any stated margin, and it's otherwise too close to tell if one is within that margin. Signs are counted likewise. A percentage is null where the mean size is within the margin. Agreement between methods doesn't show that they're right.", "quantities": [{"quantity": "the lowest temperature at which one dose of the precursor by itself leaves a C atom a nm² in broken ligands, in K", "methods_and_checks": ["Our own mean-field simulations of thermal ALD on one face of the film, every 25 °C from 50 to 650 °C, with rate constants from plane-wave DFT: rev-vdW-DF2's structures and vibrations, and each functional's single points. Doses are 10 Pa of the precursor for 2 s and 100 Pa of each co-reactant for 10 s. optB88-vdW is close kin to rev-vdW-DF2, and RPBE has no dispersion, which can give a molecule a false barrier to landing. The model has only the film's own surface and buries free carbon only where a quantity says so, so it can miss the decomposition that ends a real window. It assumes that by-products never return, so that an uphill cycle can run, that a dose of Si or B limits itself, and that just one layer of a compound film can react in a cycle, and mixes freely. It also assumes that H and a co-reactant's own species don't crowd the precursor's, though in DFT's layers they do. Many windows rest on that, so a note gives rev-vdW-DF2's value with shared crowding where it differs. Each cycle has its own list of steps, whose choice can change a carbon-bearing precursor's growth hundreds of times, and decide whether there is any. A full layer can jam, since a step's products need their whole size in it, which can give a false lack of growth. Growth can be very sensitive to those sizes: making one residue 7% smaller cut one cycle's a hundredfold, and giving fragments that differ only in H their own sizes, in place of one, moved some onsets by over 200 K, in several functionals alike. Growth counts as the film's where it's near its composition, the precursor doesn't go on depositing with its residues, and no one foreign solid stays favoured, with over one atom a nm² of its foreign elements on the face, through all the doses (in unlimited growth, the precursor's) of the last cycle, or of most of the last ones where they swing. One usually is after some dose, so a real film may be impure. Growth doesn't count as self-limited where a longer dose of the precursor, or of a co-reactant with Al or Zn, was found to raise the deposit steeply, to several layers. All four functionals put every checked deposition from a halide, a carbonyl or RuO4 too far uphill, by about half of its enthalpy's mean size, so a lack of growth, or etching, may be false even where they agree. This model missed our pass mark against published processes (70% of each outcome right, and temperatures within 50 K, better than guessing their median and 75% in order). So did an earlier version, whose cases guided its changes. It ran at its own doses, on flat faces, and is fitted to no case, but wasn't built blind to any. Growth counted, self-limited or not, at any temperature that the paper tried, unless one foreign solid stayed favoured. The figures are rev-vdW-DF2's. Its new cases are too few for a pass. Of 6 processes that grew the metal, it grew it in 3, but all of those are just old cases with one more dose. In 6 that grew an oxide or a nitride, it grew no metal, but nothing else either. For 7 precursors, its temperatures of decomposition were a mean 219 K from the published ones (42% of the absolute temperature; +162 K with its sign), or 120 K (23%; +40 K) if their carbon can become graphite, against 85 K for guessing their median. Many of the published ones are only upper bounds, and one is disputed. On the old cases, which are no test of the changes, it grew the metal in 19 of the 24 that did (RPBE in 4, and rev-vdW-DF2 in 2 if every adsorbate crowds every other), and wrongly in 3 of the 11 that didn't. It was off by 78 K (16%; +58 K) in 18 lowest reported temperatures of growth, against 47 K for guessing, and by 267 K (50%; +255 K) in 8 of decomposition, or 126 K (24%; +37 K) with graphite, against 86 K. Temperatures outside 50 to 650 °C count as those ends, and without graphite 9 of the 15 precursors didn't decompose below 650 °C. Most of the processes that grew the metal burn the ligands of Ru, Rh or Ir, and none confirms the model's growth from a chloride, or of a silicide or an aluminide. The model also missed our pass mark on published processes for Co, Cu, Ni, Pt, W and four nitrides, with no silicide or aluminide among them. They were listed beforehand, but the model was then changed after runs on closely related cycles, and a few weren't calculated. In rev-vdW-DF2 it grew the metal in 13 of 15 that did (7 if every adsorbate crowds every other, and 4 in RPBE), though two of those were only a Cu precursor's own decomposition. The count stayed at 13 until more of nitrogen's steps were added, which made it 14, but that came after these results had been seen, so the gain is no test. It grew the metal in just 2 of 12 more that had been set aside as poorer tests. It grew a conducting nitride in 2 of 10 that did, and only from 450 °C. Of 28 that gave an oxide, another nitride or nothing, it wrongly grew the conductor in 11 (4 with that crowding), and nothing in 14. With O₂ or O₃ as the only co-reactant, all 12 processes of Co, Cu, Ni and W really gave oxides, but it gave the metal in 7. It was off by a mean 122 K (23% of the absolute temperature; +89 K with its sign) in 11 lowest reported temperatures of growth, most of all on the nitrides, against 79 K for guessing their median. In 11 temperatures of decomposition, many only bounds and none on Cu or Ni, it was off by 264 K (51%; +264 K), or 135 K (26%; +84 K) with graphite, against 66 K. Those figures count as 650 °C the 2 that didn't grow below that, and the 7 that didn't decompose (1 with graphite)."], "members": [{"member": "RuAl(100)", "note": "Perhaps lower in rev-vdW-DF2, r²SCAN+rVV10 and optB88-vdW. The precursor's carbon has no sink in the model's main runs, so any that stays shuts the face, and limits the growth by assumption. A lack of deposition by the precursor alone, or a window's upper end, is therefore no sign that it's stable. In the other limit, if its carbon can also become graphite with no barrier, which may be too easy, the precursor alone still stops up to 650 °C in rev-vdW-DF2. Other residues, or fragments that don't reach bare C, can still shut the face, so that is no sign of stability either. Near or below the simulated amounts of O*, DFT's layers rebuild the face or react, so their saturation is unsure, and a real face may go on reacting.", "rev-vdW-DF2": 323.0, "r²SCAN+rVV10": 323.0, "optB88-vdW": 323.0, "RPBE": 348.0}, {"member": "RuAl(110)", "note": "None up to 923 K in RPBE. Perhaps lower in rev-vdW-DF2, r²SCAN+rVV10 and optB88-vdW. As the precursor lands, a ligand already lets go of much of its hold on the metal, so its binding includes that, and its first barriers aren't those of the whole molecule. Whether a search finds such a form is partly chance, and can make similar precursors' binding differ by over 2 eV. The precursor's carbon has no sink in the model's main runs, so any that stays shuts the face, and limits the growth by assumption. A lack of deposition by the precursor alone, or a window's upper end, is therefore no sign that it's stable. In the other limit, if its carbon can also become graphite with no barrier, which may be too easy, the precursor alone first goes on depositing at 500 °C in rev-vdW-DF2. Only bare C atoms and chains become graphite, so any other fragments can jam the face, and delay that by over 100 K.", "rev-vdW-DF2": 323.0, "r²SCAN+rVV10": 323.0, "optB88-vdW": 323.0}], "agreement": {"margin": 25.0, "all methods but RPBE": {"on_each_member's_sign": {"agree": 2, "disagree": 0}, "on_each_pair's_order": {"agree": 0, "disagree": 0, "too_close_to_tell": 1}}, "all methods": {"on_each_member's_sign": {"agree": 2, "disagree": 0}, "on_each_pair's_order": {"agree": 0, "disagree": 0, "too_close_to_tell": 1}}, "r²SCAN+rVV10 against rev-vdW-DF2": {"on_each_member's_sign": {"agree": 2, "disagree": 0}, "on_each_pair's_order": {"agree": 0, "disagree": 0, "too_close_to_tell": 1}, "mean_difference": 0.0, "mean_absolute_difference_as_percent_of_the_mean_size": 0.0, "mean_absolute_difference_in_changes_between_members_as_percent_of_their_mean_size": null}, "optB88-vdW against rev-vdW-DF2": {"on_each_member's_sign": {"agree": 2, "disagree": 0}, "on_each_pair's_order": {"agree": 0, "disagree": 0, "too_close_to_tell": 1}, "mean_difference": 0.0, "mean_absolute_difference_as_percent_of_the_mean_size": 0.0, "mean_absolute_difference_in_changes_between_members_as_percent_of_their_mean_size": null}}}, {"quantity": "the width of the film's window of self-limited growth up to 400 °C, in K (25 for each temperature in it)", "methods_and_checks": ["Our own mean-field simulations of thermal ALD on one face of the film, every 25 °C from 50 to 650 °C, with rate constants from plane-wave DFT: rev-vdW-DF2's structures and vibrations, and each functional's single points. Doses are 10 Pa of the precursor for 2 s and 100 Pa of each co-reactant for 10 s. optB88-vdW is close kin to rev-vdW-DF2, and RPBE has no dispersion, which can give a molecule a false barrier to landing. The model has only the film's own surface and buries free carbon only where a quantity says so, so it can miss the decomposition that ends a real window. It assumes that by-products never return, so that an uphill cycle can run, that a dose of Si or B limits itself, and that just one layer of a compound film can react in a cycle, and mixes freely. It also assumes that H and a co-reactant's own species don't crowd the precursor's, though in DFT's layers they do. Many windows rest on that, so a note gives rev-vdW-DF2's value with shared crowding where it differs. Each cycle has its own list of steps, whose choice can change a carbon-bearing precursor's growth hundreds of times, and decide whether there is any. A full layer can jam, since a step's products need their whole size in it, which can give a false lack of growth. Growth can be very sensitive to those sizes: making one residue 7% smaller cut one cycle's a hundredfold, and giving fragments that differ only in H their own sizes, in place of one, moved some onsets by over 200 K, in several functionals alike. Growth counts as the film's where it's near its composition, the precursor doesn't go on depositing with its residues, and no one foreign solid stays favoured, with over one atom a nm² of its foreign elements on the face, through all the doses (in unlimited growth, the precursor's) of the last cycle, or of most of the last ones where they swing. One usually is after some dose, so a real film may be impure. Growth doesn't count as self-limited where a longer dose of the precursor, or of a co-reactant with Al or Zn, was found to raise the deposit steeply, to several layers. All four functionals put every checked deposition from a halide, a carbonyl or RuO4 too far uphill, by about half of its enthalpy's mean size, so a lack of growth, or etching, may be false even where they agree. This model missed our pass mark against published processes (70% of each outcome right, and temperatures within 50 K, better than guessing their median and 75% in order). So did an earlier version, whose cases guided its changes. It ran at its own doses, on flat faces, and is fitted to no case, but wasn't built blind to any. Growth counted, self-limited or not, at any temperature that the paper tried, unless one foreign solid stayed favoured. The figures are rev-vdW-DF2's. Its new cases are too few for a pass. Of 6 processes that grew the metal, it grew it in 3, but all of those are just old cases with one more dose. In 6 that grew an oxide or a nitride, it grew no metal, but nothing else either. For 7 precursors, its temperatures of decomposition were a mean 219 K from the published ones (42% of the absolute temperature; +162 K with its sign), or 120 K (23%; +40 K) if their carbon can become graphite, against 85 K for guessing their median. Many of the published ones are only upper bounds, and one is disputed. On the old cases, which are no test of the changes, it grew the metal in 19 of the 24 that did (RPBE in 4, and rev-vdW-DF2 in 2 if every adsorbate crowds every other), and wrongly in 3 of the 11 that didn't. It was off by 78 K (16%; +58 K) in 18 lowest reported temperatures of growth, against 47 K for guessing, and by 267 K (50%; +255 K) in 8 of decomposition, or 126 K (24%; +37 K) with graphite, against 86 K. Temperatures outside 50 to 650 °C count as those ends, and without graphite 9 of the 15 precursors didn't decompose below 650 °C. Most of the processes that grew the metal burn the ligands of Ru, Rh or Ir, and none confirms the model's growth from a chloride, or of a silicide or an aluminide. The model also missed our pass mark on published processes for Co, Cu, Ni, Pt, W and four nitrides, with no silicide or aluminide among them. They were listed beforehand, but the model was then changed after runs on closely related cycles, and a few weren't calculated. In rev-vdW-DF2 it grew the metal in 13 of 15 that did (7 if every adsorbate crowds every other, and 4 in RPBE), though two of those were only a Cu precursor's own decomposition. The count stayed at 13 until more of nitrogen's steps were added, which made it 14, but that came after these results had been seen, so the gain is no test. It grew the metal in just 2 of 12 more that had been set aside as poorer tests. It grew a conducting nitride in 2 of 10 that did, and only from 450 °C. Of 28 that gave an oxide, another nitride or nothing, it wrongly grew the conductor in 11 (4 with that crowding), and nothing in 14. With O₂ or O₃ as the only co-reactant, all 12 processes of Co, Cu, Ni and W really gave oxides, but it gave the metal in 7. It was off by a mean 122 K (23% of the absolute temperature; +89 K with its sign) in 11 lowest reported temperatures of growth, most of all on the nitrides, against 79 K for guessing their median. In 11 temperatures of decomposition, many only bounds and none on Cu or Ni, it was off by 264 K (51%; +264 K), or 135 K (26%; +84 K) with graphite, against 66 K. Those figures count as 650 °C the 2 that didn't grow below that, and the 7 that didn't decompose (1 with graphite)."], "members": [{"member": "RuAl(100)", "note": "The precursor's carbon has no sink in the model's main runs, so any that stays shuts the face, and limits the growth by assumption. A lack of deposition by the precursor alone, or a window's upper end, is therefore no sign that it's stable. In the other limit, if its carbon can also become graphite with no barrier, which may be too easy, the precursor alone still stops up to 650 °C in rev-vdW-DF2. Other residues, or fragments that don't reach bare C, can still shut the face, so that is no sign of stability either. Near or below the simulated amounts of O*, DFT's layers rebuild the face or react, so their saturation is unsure, and a real face may go on reacting.", "rev-vdW-DF2": 0.0, "r²SCAN+rVV10": 0.0, "optB88-vdW": 0.0, "RPBE": 0.0}, {"member": "RuAl(110)", "note": "As the precursor lands, a ligand already lets go of much of its hold on the metal, so its binding includes that, and its first barriers aren't those of the whole molecule. Whether a search finds such a form is partly chance, and can make similar precursors' binding differ by over 2 eV. The precursor's carbon has no sink in the model's main runs, so any that stays shuts the face, and limits the growth by assumption. A lack of deposition by the precursor alone, or a window's upper end, is therefore no sign that it's stable. In the other limit, if its carbon can also become graphite with no barrier, which may be too easy, the precursor alone first goes on depositing at 500 °C in rev-vdW-DF2. Only bare C atoms and chains become graphite, so any other fragments can jam the face, and delay that by over 100 K. At 300 °C in r²SCAN+rVV10; 275 °C in optB88-vdW the cycles don't settle, but swing, and their mean is given. Such swings need the model's uniform layer, and may not be real.", "rev-vdW-DF2": 0.0, "r²SCAN+rVV10": 0.0, "optB88-vdW": 0.0, "RPBE": 0.0}], "agreement": {"margin": 25.0, "all methods but RPBE": {"on_each_member's_sign": {"agree": 0, "disagree": 0, "too_close_to_tell": 2}, "on_each_pair's_order": {"agree": 0, "disagree": 0, "too_close_to_tell": 1}}, "all methods": {"on_each_member's_sign": {"agree": 0, "disagree": 0, "too_close_to_tell": 2}, "on_each_pair's_order": {"agree": 0, "disagree": 0, "too_close_to_tell": 1}}, "r²SCAN+rVV10 against rev-vdW-DF2": {"on_each_member's_sign": {"agree": 0, "disagree": 0, "too_close_to_tell": 2}, "on_each_pair's_order": {"agree": 0, "disagree": 0, "too_close_to_tell": 1}, "mean_difference": 0.0, "mean_absolute_difference_as_percent_of_the_mean_size": null, "mean_absolute_difference_in_changes_between_members_as_percent_of_their_mean_size": null}, "optB88-vdW against rev-vdW-DF2": {"on_each_member's_sign": {"agree": 0, "disagree": 0, "too_close_to_tell": 2}, "on_each_pair's_order": {"agree": 0, "disagree": 0, "too_close_to_tell": 1}, "mean_difference": 0.0, "mean_absolute_difference_as_percent_of_the_mean_size": null, "mean_absolute_difference_in_changes_between_members_as_percent_of_their_mean_size": null}, "RPBE against rev-vdW-DF2": {"on_each_member's_sign": {"agree": 0, "disagree": 0, "too_close_to_tell": 2}, "on_each_pair's_order": {"agree": 0, "disagree": 0, "too_close_to_tell": 1}, "mean_difference": 0.0, "mean_absolute_difference_as_percent_of_the_mean_size": null, "mean_absolute_difference_in_changes_between_members_as_percent_of_their_mean_size": null}}}]}